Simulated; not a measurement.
{"material": "R32 Ni₃S₂(21-31) on R-3 Te₄O₉(0001)", "family": "metals on semiconductors and insulators", "design": {"substrate": "Te4O9", "film": "Ni3S2", "fit": 1}, "method": "One abrupt interface between two stoichiometric slabs in vacuum, at 0 K, with the film strained to the substrate. Indices are on the axes of each space group's standard setting. Each crystal was relaxed beforehand in r²SCAN+rVV10 in VASP. The learned potential PET-MAD ranked its faces and endings, and with D3 chose the arrangement, and but for magnetic metals and some other magnets set the film's thinning and inner displacements and each slab's far face, which DFT holds as they are. r²SCAN+rVV10 in our DFT code (PAW, 480 eV, dipole correction) relaxed up to 6 Å on each side of the interface, and the same atoms of each slab alone, for up to three pairs of endings. The values are those of the pair with the highest work of separation less the cost of its two cuts, which is the potential's less what the bare slabs gain in DFT. Band edges are those of the unstrained bulk crystals in HSE06, plus any spin–orbit shift from r²SCAN in VASP, lined up by the atoms' potentials in each slab's middle, and followed to the interface along any field there.", "check_against_measurements": {"summary": "The barriers were compared with published measurements on 249 pairs, whatever face was measured and with a pair's two barriers related by its measured gap, and were 0.45 eV off for electrons and 0.53 for holes (root mean square), with the largest misses on wide gaps. Their differences between two substrates under one metal beat predicting none, though for electrons only narrowly without the gaps of over 5 eV, but those between two metals on one substrate didn't: they were 0.44 eV off against 0.38, though 70% of those measured at 0.2 eV or more had the right sign. The works were compared with those of 62 pairs, mostly from liquid drops on ceramics or glass and then raised by 28% (the median by which the solid metals' calculated surface energies exceed their liquids' measured surface tensions), and were 0.76 J/m² too high on average, most of all on nitrides, SiC and diamond, and their differences were worse than predicting none (1.04 against 0.54 J/m²). The dipole is unchecked. Where two metals' barriers were calculated to differ by 0.65 eV or more, the measured difference was typically a third of that, so a ranking of metals is the calculation's, and may not hold in real contacts. The 25 electron barriers that were calculated at 0.6 eV or less, with 1.5 eV or more for holes, were 0.5 eV too low on average. About a fifth of the library was added after this comparison: most of its magnets, ordered alloys and semimetals, every crystal of over 24 atoms, and those with Pr, Nd or a noble gas. Eleven electron barriers with those metals, seven of them Cr's, were then 0.77 eV off, or 0.43 without Cr on BN, which was 2.2 eV too low. Three more were stopped unfinished.", "properties": {"electron barrier": {"bar": "missed, with an error in a change of substrate of 0.63 eV, against a bar of 0.40 and 1.31 for predicting no change", "least_change_taken_as_resolved": "0.65 eV"}, "hole barrier": {"bar": "missed, with an error in a change of substrate of 0.80 eV, against a bar of 0.40 and 1.71 for predicting no change", "least_change_taken_as_resolved": "0.8 eV"}}, "failed": {"a barrier's change between two metals on one substrate": "an error of 0.44 eV, against a bar of 0.40 and 0.38 for predicting no change", "work of separation": "an error in a change of 1.04 J/m², against a bar of 0.45 and 0.54 for predicting no change"}}, "known_limit": "Against measurements of liquid metals on crystals with a gap, this method's works of separation did worse than predicting no change. They are those of ideal, clean faces, and can be many times the measured ones, above all on diamond, SiC and nitrides.", "warnings": ["Only those faces of Te₄O₉ that have small cells were tried, so it may have one of lower energy.", "Nothing tests how far the two crystals would react in time, or whether this interface could be grown. Other faces, endings or oxygen contents can give very different values."], "substrate": {"formula": "Te4O9", "space_group": "R-3", "lattice_lengths_A": [9.298, 9.298, 14.438], "face": "(0001)", "cells_in_the_ending": 1, "outer_planes_before_relaxing": "Te₃O₃, O₆ at 0.5 Å, Te at 1.1 Å, Te at 1.6 Å", "on_the_relaxed_bare_face": "each element's outermost atom lies at a depth of 0.0 Å for O and 0.3 Å for Te", "hse06_gap_eV": 3.62, "r2scan_rvv10_gap_without_spin_orbit_coupling_eV": 2.86, "spin_orbit_coupling_included": true, "bare_ionisation_energy_eV": 7.42, "bare_electron_affinity_eV": 3.8}, "film": {"formula": "Ni3S2", "space_group": "R32", "lattice_lengths_A": [5.659, 5.659, 7.032], "face": "(21-31)", "cells_in_the_ending": 1, "outer_planes_before_relaxing": "S, Ni₂S at 0.9 Å, Ni at 1.4 Å, S at 1.8 Å", "on_the_relaxed_bare_face": "each element's outermost atom lies at a depth of 0.0 Å for S and 0.8 Å for Ni", "note": "The lattice lengths are the unstrained crystal's, and the bare levels the strained film's.", "bare_work_function_eV": 5.31}, "fit": "4 cells of Ni₃S₂(21-31) on 2 of Te₄O₉(0001), with [1-213] along [11-20], in 149.7 Å² and 348 atoms; the film is strained by +3.1% and +0.0% in the plane and −1.4% along its normal", "values": {"electron_barrier_eV": 1.37, "hole_barrier_eV": 2.25, "work_of_separation_J_per_m2": 0.28, "shortest_distance_across_A": 2.89, "interface_dipole_eV": 0.14}, "standard_errors": {}, "definitions": {"electron_barrier_eV": "The substrate's conduction edge less the Fermi level.", "hole_barrier_eV": "The Fermi level less the substrate's valence edge.", "work_of_separation_J_per_m2": "The energy to part the interface into two relaxed slabs, with the film still strained.", "shortest_distance_across_A": "The shortest distance between an atom of the substrate and one of the film.", "interface_dipole_eV": "How far joining raises the film's levels against the substrate's, from where a common vacuum level puts them."}, "search": ["the learned potential PET-MAD, with D3's dispersion, relaxed 32 placings, and has a work of separation of 0.36 J/m² for this one", "Te₄O₉ ends, before relaxing and in one cell of its face, in Te₃O₃, O₆ at 0.5 Å, Te at 1.1 Å, Te at 1.6 Å", "Ni₃S₂ ends, before relaxing and in one cell of its face, in S, Ni₂S at 0.9 Å, Ni at 1.4 Å, S at 1.8 Å", "Ni₃S₂ is chiral, and the search may have laid it in either hand"], "other_endings": [], "bonding": "shortest distance across 2.89 Å (S–O, the film's atom first); contacts within 1.17 times their covalent radii and 0.7 Å of both atoms' shortest: none", "structure": {"cell_A": [[9.298, 0.0, 0.0], [0.0, 16.105, 0.0], [0.0, 0.0, 44.8]], "symbols": "O O O Te Te Te O O O O O O Te Te O O O O O O Te Te Te O O O O O O Te Te Te O O O O O O Te Te O O O O O O Te Te Te O O O O O O Te Te Te O O O O O O Te Te O O O O O O Te Te Te O O O O O O Te Te Te O O O O O O Te Te O O O O O O Te Te Te O O O O O O Te Te Te O O O O O O Te Te O O O O O O Te Te Te O O O O O O Te Te Te O O O O O O Te Te O O O O O O Te Te Te O O O O O O Te Te Te O O O O O O Te Te O O O O O O Te Te Te O O O O O O Te Te Te O O O O O O Te Te O O O O O O Te Te Te O O O Ni Ni S Ni S Ni Ni S Ni S Ni Ni S Ni S Ni Ni S Ni S Ni Ni S Ni S Ni Ni S Ni S Ni Ni S Ni S Ni Ni S Ni S Ni Ni S Ni S Ni Ni S Ni S Ni Ni S Ni S Ni Ni S Ni S Ni Ni S Ni S Ni Ni S Ni S Ni Ni S Ni S Ni Ni S Ni S Ni Ni S Ni S Ni Ni S Ni S Ni Ni S Ni S Ni Ni S Ni S Ni Ni S Ni S Ni Ni S Ni S Ni Ni S Ni S Ni Ni S Ni S Ni Ni S Ni S Ni Ni S Ni S Ni Ni S Ni S Ni Ni S Ni S", "substrate_atoms": 208, "positions_from_the_learned_potential_A": [[1.53, 0.21, 6.74], [4.07, 6.62, 6.74], [8.35, 1.22, 6.75], [7.19, 2.8, 7.02], [3.48, 0.42, 7.02], [3.28, 4.83, 7.02], [1.52, 5.61, 7.15], [8.75, 3.93, 7.15], [8.32, 6.56, 7.15], [2.5, 2.9, 7.53], [5.91, 4.44, 7.53], [5.54, 0.71, 7.53], [4.65, 8.06, 7.86], [0.0, 5.37, 8.36], [7.01, 2.43, 8.88], [3.24, 0.77, 8.88], [3.69, 4.86, 8.88], [3.14, 7.74, 9.07], [0.48, 1.47, 9.07], [5.68, 6.9, 9.07], [2.09, 2.48, 9.35], [5.75, 5.01, 9.35], [6.11, 0.57, 9.35], [7.77, 5.22, 9.49], [0.64, 6.77, 9.49], [0.9, 4.12, 9.49], [6.18, 2.83, 11.64], [4.01, 1.29, 11.64], [3.76, 3.94, 11.64], [2.55, 5.54, 11.8], [8.17, 3.08, 11.8], [7.88, 7.49, 11.8], [1.52, 0.26, 12.01], [4.11, 6.61, 12.01], [8.32, 1.18, 12.01], [7.03, 5.6, 12.31], [1.34, 7.22, 12.31], [0.93, 3.29, 12.31], [4.65, 2.68, 12.75], [4.65, 8.05, 13.19], [2.27, 5.13, 13.64], [7.96, 3.52, 13.64], [8.37, 7.45, 13.64], [3.13, 2.43, 13.93], [5.18, 4.13, 13.93], [5.63, 1.5, 13.93], [6.75, 5.2, 14.14], [1.12, 7.66, 14.14], [1.42, 3.25, 14.14], [3.12, 7.91, 14.31], [0.64, 1.4, 14.31], [5.54, 6.8, 14.31], [1.53, 5.51, 16.45], [8.66, 3.97, 16.45], [8.41, 6.62, 16.45], [2.55, 0.17, 16.61], [3.53, 5.76, 16.61], [7.88, 2.12, 16.61], [6.17, 2.94, 16.82], [4.11, 1.24, 16.82], [3.67, 3.87, 16.82], [7.03, 0.24, 17.12], [1.34, 1.85, 17.12], [5.58, 5.97, 17.12], [9.3, 5.37, 17.56], [4.65, 2.68, 18.0], [6.92, 7.82, 18.45], [3.31, 6.21, 18.45], [8.37, 2.08, 18.45], [7.78, 5.11, 18.75], [0.54, 6.81, 18.75], [0.98, 4.18, 18.75], [2.1, 7.88, 18.95], [1.12, 2.29, 18.95], [6.07, 5.93, 18.95], [3.12, 2.54, 19.12], [5.29, 4.08, 19.12], [5.54, 1.43, 19.12], [1.54, 0.14, 21.3], [3.99, 6.64, 21.29], [8.4, 1.24, 21.29], [7.17, 2.83, 21.44], [3.53, 0.38, 21.46], [3.24, 4.77, 21.43], [1.52, 5.61, 21.61], [8.77, 3.87, 21.63], [8.27, 6.5, 21.59], [2.33, 2.91, 21.91], [5.99, 4.56, 21.92], [5.59, 0.57, 21.95], [4.63, 8.06, 22.4], [9.29, 5.35, 22.8], [6.84, 2.47, 23.3], [3.36, 0.9, 23.3], [3.73, 4.69, 23.28], [3.1, 7.85, 23.61], [0.54, 1.42, 23.65], [5.59, 6.87, 23.64], [2.1, 2.55, 23.77], [5.79, 4.97, 23.76], [6.02, 0.57, 23.81], [7.75, 5.23, 23.94], [0.62, 6.76, 23.92], [0.89, 4.12, 23.96], [6.18, 8.26, 6.74], [8.72, 14.68, 6.74], [3.71, 9.28, 6.75], [2.54, 10.86, 7.02], [8.13, 8.48, 7.02], [7.93, 12.88, 7.02], [6.17, 13.66, 7.15], [4.1, 11.98, 7.15], [3.67, 14.62, 7.15], [7.15, 10.95, 7.53], [1.26, 12.5, 7.53], [0.89, 8.77, 7.53], [0.0, 0.0, 7.86], [4.65, 13.42, 8.36], [2.36, 10.48, 8.88], [7.89, 8.82, 8.88], [8.34, 12.92, 8.88], [7.79, 15.79, 9.07], [5.13, 9.52, 9.07], [1.03, 14.96, 9.07], [6.74, 10.54, 9.35], [1.11, 13.06, 9.35], [1.46, 8.62, 9.35], [3.12, 13.27, 9.49], [5.28, 14.83, 9.49], [5.55, 12.17, 9.49], [1.53, 10.88, 11.64], [8.66, 9.34, 11.64], [8.41, 11.99, 11.64], [7.19, 13.59, 11.8], [3.53, 11.13, 11.8], [3.23, 15.54, 11.8], [6.17, 8.31, 12.01], [8.76, 14.66, 12.01], [3.67, 9.24, 12.01], [2.38, 13.66, 12.31], [5.99, 15.27, 12.31], [5.58, 11.34, 12.31], [9.3, 10.74, 12.75], [9.3, 16.1, 13.19], [6.92, 13.18, 13.64], [3.31, 11.57, 13.64], [3.72, 15.5, 13.64], [7.78, 10.48, 13.93], [0.54, 12.18, 13.93], [0.98, 9.55, 13.93], [2.1, 13.25, 14.14], [5.77, 15.71, 14.14], [6.07, 11.3, 14.14], [7.77, 15.96, 14.31], [5.29, 9.45, 14.31], [0.89, 14.85, 14.31], [6.18, 13.57, 16.45], [4.01, 12.02, 16.45], [3.76, 14.67, 16.45], [7.19, 8.22, 16.61], [8.17, 13.81, 16.61], [3.23, 10.17, 16.61], [1.52, 10.99, 16.82], [8.76, 9.29, 16.82], [8.32, 11.92, 16.82], [2.38, 8.29, 17.12], [5.99, 9.9, 17.12], [0.93, 14.02, 17.12], [4.65, 13.42, 17.56], [9.3, 10.74, 18.0], [2.27, 15.87, 18.45], [7.96, 14.26, 18.45], [3.72, 10.14, 18.45], [3.13, 13.16, 18.75], [5.18, 14.86, 18.75], [5.63, 12.24, 18.75], [6.75, 15.93, 18.95], [5.77, 10.34, 18.95], [1.42, 13.99, 18.95], [7.77, 10.59, 19.12], [0.64, 12.13, 19.12], [0.89, 9.48, 19.12], [6.17, 8.18, 21.27], [8.67, 14.68, 21.27], [3.76, 9.32, 21.27], [2.6, 10.99, 21.37], [8.19, 8.4, 21.32], [7.81, 12.86, 21.37], [6.18, 13.78, 21.76], [4.21, 11.96, 21.76], [3.65, 14.6, 21.76], [6.85, 11.01, 21.82], [1.48, 12.71, 21.85], [0.95, 8.52, 21.78], [9.3, 16.08, 22.42], [4.67, 13.44, 22.97], [2.09, 10.55, 23.16], [8.06, 8.97, 23.14], [8.42, 12.61, 23.17], [7.73, 15.83, 23.57], [5.19, 9.49, 23.62], [0.92, 14.87, 23.65], [6.76, 10.61, 23.68], [1.19, 12.95, 23.72], [1.33, 8.6, 23.65], [3.13, 13.2, 24.07], [5.24, 14.87, 24.11], [5.64, 12.22, 24.1], [7.6, 3.56, 37.24], [6.06, 1.57, 37.17], [8.04, 1.56, 38.06], [3.61, 0.63, 36.59], [5.41, 3.57, 36.63], [1.08, 3.52, 36.27], [8.89, 1.51, 36.0], [1.85, 1.53, 35.93], [6.77, 0.48, 34.99], [8.59, 3.44, 34.94], [4.58, 3.58, 34.52], [3.16, 1.59, 34.11], [5.38, 1.65, 33.9], [0.9, 0.59, 34.02], [2.72, 3.6, 33.18], [8.27, 3.55, 32.74], [6.86, 1.56, 32.29], [9.16, 1.55, 32.27], [4.56, 0.55, 32.24], [6.43, 3.58, 31.42], [2.68, 3.55, 30.96], [1.27, 1.57, 30.53], [3.56, 1.54, 30.49], [8.26, 0.54, 30.47], [0.84, 3.59, 29.66], [6.33, 3.54, 29.26], [4.95, 1.57, 28.71], [7.21, 1.53, 28.78], [2.66, 0.55, 28.68], [4.56, 3.61, 27.83], [0.73, 3.52, 27.4], [8.64, 1.51, 27.04], [1.58, 1.5, 27.01], [6.43, 0.44, 27.04], [8.15, 3.48, 26.26], [7.6, 7.59, 37.24], [6.06, 5.6, 37.17], [8.04, 5.59, 38.06], [3.61, 4.65, 36.59], [5.41, 7.6, 36.63], [1.08, 7.55, 36.27], [8.89, 5.53, 36.0], [1.85, 5.56, 35.93], [6.77, 4.51, 34.99], [8.59, 7.46, 34.94], [4.58, 7.6, 34.52], [3.16, 5.62, 34.11], [5.38, 5.68, 33.9], [0.9, 4.62, 34.02], [2.72, 7.62, 33.18], [8.27, 7.58, 32.74], [6.86, 5.59, 32.29], [9.16, 5.57, 32.27], [4.56, 4.58, 32.24], [6.43, 7.6, 31.43], [2.68, 7.57, 30.96], [1.26, 5.59, 30.53], [3.55, 5.56, 30.48], [8.26, 4.57, 30.46], [0.84, 7.61, 29.65], [6.33, 7.56, 29.26], [4.94, 5.6, 28.69], [7.21, 5.55, 28.76], [2.62, 4.58, 28.66], [4.58, 7.64, 27.82], [0.73, 7.53, 27.4], [8.62, 5.54, 26.99], [1.56, 5.52, 26.97], [6.41, 4.45, 27.03], [8.15, 7.57, 26.23], [7.6, 11.61, 37.24], [6.06, 9.63, 37.17], [8.04, 9.61, 38.06], [3.61, 8.68, 36.59], [5.41, 11.62, 36.63], [1.08, 11.58, 36.27], [8.89, 9.56, 36.0], [1.85, 9.58, 35.93], [6.77, 8.54, 34.99], [8.59, 11.49, 34.94], [4.58, 11.63, 34.52], [3.16, 9.64, 34.11], [5.38, 9.7, 33.9], [0.9, 8.64, 34.02], [2.72, 11.65, 33.18], [8.27, 11.6, 32.74], [6.86, 9.61, 32.29], [9.16, 9.6, 32.27], [4.56, 8.6, 32.24], [6.43, 11.63, 31.42], [2.69, 11.6, 30.97], [1.27, 9.61, 30.53], [3.55, 9.58, 30.48], [8.26, 8.59, 30.47], [0.86, 11.64, 29.68], [6.33, 11.59, 29.26], [4.94, 9.62, 28.71], [7.21, 9.58, 28.79], [2.64, 8.58, 28.67], [4.58, 11.66, 27.83], [0.79, 11.56, 27.45], [8.65, 9.57, 27.05], [1.59, 9.54, 27.0], [6.43, 8.51, 27.05], [8.23, 11.61, 26.3], [7.6, 15.64, 37.24], [6.06, 13.65, 37.17], [8.04, 13.64, 38.06], [3.61, 12.71, 36.59], [5.41, 15.65, 36.63], [1.08, 15.6, 36.27], [8.89, 13.59, 36.0], [1.85, 13.61, 35.93], [6.77, 12.56, 34.99], [8.59, 15.52, 34.94], [4.58, 15.66, 34.52], [3.16, 13.67, 34.11], [5.38, 13.73, 33.9], [0.9, 12.67, 34.02], [2.72, 15.68, 33.18], [8.27, 15.63, 32.74], [6.86, 13.64, 32.29], [9.16, 13.62, 32.27], [4.56, 12.63, 32.24], [6.43, 15.66, 31.43], [2.69, 15.63, 30.97], [1.27, 13.64, 30.54], [3.56, 13.62, 30.49], [8.26, 12.62, 30.47], [0.85, 15.67, 29.67], [6.33, 15.62, 29.27], [4.95, 13.65, 28.7], [7.2, 13.61, 28.79], [2.67, 12.62, 28.69], [4.57, 15.69, 27.84], [0.77, 15.59, 27.43], [8.66, 13.6, 27.11], [1.6, 13.58, 27.03], [6.42, 12.53, 27.02], [8.18, 15.57, 26.33]], "relaxed_positions_A": [[1.53, 0.21, 6.74], [4.07, 6.62, 6.74], [8.35, 1.22, 6.75], [7.19, 2.8, 7.02], [3.48, 0.42, 7.02], [3.28, 4.83, 7.02], [1.52, 5.61, 7.15], [8.75, 3.93, 7.15], [8.32, 6.56, 7.15], [2.5, 2.9, 7.53], [5.91, 4.44, 7.53], [5.54, 0.71, 7.53], [4.65, 8.06, 7.86], [0.0, 5.37, 8.36], [7.01, 2.43, 8.88], [3.24, 0.77, 8.88], [3.69, 4.86, 8.88], [3.14, 7.74, 9.07], [0.48, 1.47, 9.07], [5.68, 6.9, 9.07], [2.09, 2.48, 9.35], [5.75, 5.01, 9.35], [6.11, 0.57, 9.35], [7.77, 5.22, 9.49], [0.64, 6.77, 9.49], [0.9, 4.12, 9.49], [6.18, 2.83, 11.64], [4.01, 1.29, 11.64], [3.76, 3.94, 11.64], [2.55, 5.54, 11.8], [8.17, 3.08, 11.8], [7.88, 7.49, 11.8], [1.52, 0.26, 12.01], [4.11, 6.61, 12.01], [8.32, 1.18, 12.01], [7.03, 5.6, 12.31], [1.34, 7.22, 12.31], [0.93, 3.29, 12.31], [4.65, 2.68, 12.75], [4.65, 8.05, 13.19], [2.27, 5.13, 13.64], [7.96, 3.52, 13.64], [8.37, 7.45, 13.64], [3.13, 2.43, 13.93], [5.18, 4.13, 13.93], [5.63, 1.5, 13.93], [6.75, 5.2, 14.14], [1.12, 7.66, 14.14], [1.42, 3.25, 14.14], [3.12, 7.91, 14.31], [0.64, 1.4, 14.31], [5.54, 6.8, 14.31], [1.53, 5.51, 16.45], [8.66, 3.97, 16.45], [8.41, 6.62, 16.45], [2.55, 0.17, 16.61], [3.53, 5.76, 16.61], [7.88, 2.12, 16.61], [6.17, 2.94, 16.82], [4.11, 1.24, 16.82], [3.67, 3.87, 16.82], [7.03, 0.24, 17.12], [1.34, 1.85, 17.12], [5.58, 5.97, 17.12], [9.3, 5.37, 17.56], [4.65, 2.68, 18.0], [6.92, 7.82, 18.45], [3.31, 6.21, 18.45], [8.37, 2.08, 18.45], [7.78, 5.11, 18.75], [0.54, 6.81, 18.75], [0.98, 4.18, 18.75], [2.1, 7.88, 18.95], [1.12, 2.29, 18.95], [6.07, 5.93, 18.95], [3.12, 2.54, 19.12], [5.29, 4.08, 19.12], [5.54, 1.43, 19.12], [1.52, 0.14, 21.28], [3.99, 6.65, 21.27], [8.4, 1.25, 21.26], [7.17, 2.84, 21.42], [3.52, 0.39, 21.45], [3.23, 4.78, 21.42], [1.51, 5.61, 21.6], [8.76, 3.9, 21.62], [8.29, 6.52, 21.58], [2.34, 2.92, 21.91], [5.99, 4.55, 21.91], [5.56, 0.58, 21.94], [4.62, 8.06, 22.37], [9.29, 5.36, 22.79], [6.85, 2.45, 23.26], [3.32, 0.89, 23.27], [3.74, 4.71, 23.26], [3.11, 7.85, 23.57], [0.52, 1.42, 23.59], [5.58, 6.88, 23.61], [2.07, 2.54, 23.76], [5.79, 4.99, 23.74], [6.03, 0.56, 23.78], [7.75, 5.24, 23.9], [0.63, 6.76, 23.88], [0.88, 4.12, 23.92], [6.18, 8.26, 6.74], [8.72, 14.68, 6.74], [3.71, 9.28, 6.75], [2.54, 10.86, 7.02], [8.13, 8.48, 7.02], [7.93, 12.88, 7.02], [6.17, 13.66, 7.15], [4.1, 11.98, 7.15], [3.67, 14.62, 7.15], [7.15, 10.95, 7.53], [1.26, 12.5, 7.53], [0.89, 8.77, 7.53], [0.0, 0.0, 7.86], [4.65, 13.42, 8.36], [2.36, 10.48, 8.88], [7.89, 8.82, 8.88], [8.34, 12.92, 8.88], [7.79, 15.79, 9.07], [5.13, 9.52, 9.07], [1.03, 14.96, 9.07], [6.74, 10.54, 9.35], [1.11, 13.06, 9.35], [1.46, 8.62, 9.35], [3.12, 13.27, 9.49], [5.28, 14.83, 9.49], [5.55, 12.17, 9.49], [1.53, 10.88, 11.64], [8.66, 9.34, 11.64], [8.41, 11.99, 11.64], [7.19, 13.59, 11.8], [3.53, 11.13, 11.8], [3.23, 15.54, 11.8], [6.17, 8.31, 12.01], [8.76, 14.66, 12.01], [3.67, 9.24, 12.01], [2.38, 13.66, 12.31], [5.99, 15.27, 12.31], [5.58, 11.34, 12.31], [9.3, 10.74, 12.75], [9.3, 16.1, 13.19], [6.92, 13.18, 13.64], [3.31, 11.57, 13.64], [3.72, 15.5, 13.64], [7.78, 10.48, 13.93], [0.54, 12.18, 13.93], [0.98, 9.55, 13.93], [2.1, 13.25, 14.14], [5.77, 15.71, 14.14], [6.07, 11.3, 14.14], [7.77, 15.96, 14.31], [5.29, 9.45, 14.31], [0.89, 14.85, 14.31], [6.18, 13.57, 16.45], [4.01, 12.02, 16.45], [3.76, 14.67, 16.45], [7.19, 8.22, 16.61], [8.17, 13.81, 16.61], [3.23, 10.17, 16.61], [1.52, 10.99, 16.82], [8.76, 9.29, 16.82], [8.32, 11.92, 16.82], [2.38, 8.29, 17.12], [5.99, 9.9, 17.12], [0.93, 14.02, 17.12], [4.65, 13.42, 17.56], [9.3, 10.74, 18.0], [2.27, 15.87, 18.45], [7.96, 14.26, 18.45], [3.72, 10.14, 18.45], [3.13, 13.16, 18.75], [5.18, 14.86, 18.75], [5.63, 12.24, 18.75], [6.75, 15.93, 18.95], [5.77, 10.34, 18.95], [1.42, 13.99, 18.95], [7.77, 10.59, 19.12], [0.64, 12.13, 19.12], [0.89, 9.48, 19.12], [6.16, 8.18, 21.26], [8.66, 14.7, 21.24], [3.75, 9.32, 21.25], [2.58, 10.98, 21.37], [8.18, 8.41, 21.33], [7.81, 12.86, 21.37], [6.16, 13.76, 21.72], [4.17, 11.98, 21.72], [3.65, 14.6, 21.72], [6.88, 11.02, 21.83], [1.45, 12.68, 21.86], [0.93, 8.56, 21.81], [9.29, 16.09, 22.38], [4.65, 13.44, 22.92], [2.13, 10.52, 23.17], [8.02, 8.97, 23.14], [8.41, 12.68, 23.16], [7.73, 15.83, 23.5], [5.18, 9.49, 23.58], [0.92, 14.89, 23.6], [6.74, 10.6, 23.67], [1.17, 12.99, 23.72], [1.35, 8.6, 23.66], [3.12, 13.24, 24.01], [5.25, 14.87, 24.04], [5.6, 12.22, 24.03], [7.59, 3.56, 37.32], [6.05, 1.57, 37.25], [8.03, 1.56, 38.14], [3.6, 0.63, 36.67], [5.4, 3.57, 36.71], [1.07, 3.53, 36.34], [8.88, 1.51, 36.08], [1.84, 1.53, 36.01], [6.76, 0.48, 35.07], [8.58, 3.44, 35.01], [4.57, 3.58, 34.6], [3.14, 1.59, 34.19], [5.37, 1.65, 33.98], [0.89, 0.59, 34.1], [2.71, 3.6, 33.26], [8.26, 3.55, 32.82], [6.85, 1.56, 32.37], [9.15, 1.55, 32.34], [4.55, 0.55, 32.32], [6.42, 3.57, 31.5], [2.67, 3.54, 31.04], [1.24, 1.57, 30.61], [3.54, 1.53, 30.54], [8.25, 0.53, 30.55], [0.83, 3.58, 29.72], [6.34, 3.53, 29.34], [4.95, 1.56, 28.77], [7.21, 1.53, 28.86], [2.65, 0.55, 28.75], [4.58, 3.6, 27.87], [0.74, 3.52, 27.47], [8.66, 1.51, 27.1], [1.58, 1.5, 27.05], [6.46, 0.41, 27.13], [8.18, 3.49, 26.29], [7.59, 7.59, 37.32], [6.05, 5.6, 37.25], [8.03, 5.59, 38.14], [3.6, 4.66, 36.67], [5.4, 7.6, 36.71], [1.07, 7.55, 36.34], [8.88, 5.54, 36.08], [1.84, 5.56, 36.01], [6.76, 4.51, 35.07], [8.58, 7.46, 35.01], [4.57, 7.6, 34.6], [3.14, 5.62, 34.19], [5.37, 5.68, 33.98], [0.89, 4.62, 34.1], [2.71, 7.63, 33.26], [8.26, 7.58, 32.82], [6.85, 5.59, 32.37], [9.15, 5.57, 32.34], [4.55, 4.58, 32.32], [6.42, 7.59, 31.5], [2.67, 7.56, 31.04], [1.24, 5.59, 30.61], [3.54, 5.55, 30.52], [8.24, 4.57, 30.54], [0.84, 7.6, 29.72], [6.34, 7.55, 29.34], [4.94, 5.58, 28.76], [7.22, 5.56, 28.83], [2.62, 4.58, 28.73], [4.59, 7.63, 27.86], [0.75, 7.53, 27.47], [8.64, 5.54, 27.04], [1.57, 5.52, 27.02], [6.45, 4.43, 27.12], [8.18, 7.58, 26.26], [7.59, 11.61, 37.32], [6.05, 9.63, 37.25], [8.03, 9.61, 38.14], [3.6, 8.68, 36.67], [5.4, 11.62, 36.71], [1.07, 11.58, 36.34], [8.88, 9.56, 36.08], [1.84, 9.58, 36.01], [6.76, 8.54, 35.07], [8.58, 11.49, 35.01], [4.57, 11.63, 34.6], [3.14, 9.65, 34.19], [5.37, 9.71, 33.98], [0.89, 8.65, 34.1], [2.71, 11.65, 33.26], [8.26, 11.61, 32.82], [6.85, 9.62, 32.37], [9.15, 9.6, 32.34], [4.55, 8.6, 32.32], [6.42, 11.62, 31.5], [2.67, 11.59, 31.05], [1.25, 9.61, 30.61], [3.54, 9.58, 30.53], [8.24, 8.59, 30.55], [0.85, 11.63, 29.74], [6.34, 11.58, 29.33], [4.95, 9.61, 28.77], [7.21, 9.59, 28.85], [2.64, 8.58, 28.74], [4.59, 11.65, 27.87], [0.79, 11.57, 27.51], [8.66, 9.57, 27.1], [1.59, 9.55, 27.06], [6.46, 8.48, 27.13], [8.24, 11.61, 26.32], [7.59, 15.64, 37.32], [6.05, 13.65, 37.25], [8.03, 13.64, 38.14], [3.6, 12.71, 36.67], [5.4, 15.65, 36.71], [1.07, 15.6, 36.34], [8.88, 13.59, 36.08], [1.84, 13.61, 36.01], [6.76, 12.56, 35.07], [8.58, 15.52, 35.01], [4.57, 15.66, 34.6], [3.14, 13.67, 34.19], [5.37, 13.73, 33.98], [0.89, 12.67, 34.1], [2.71, 15.68, 33.26], [8.26, 15.63, 32.82], [6.85, 13.64, 32.37], [9.15, 13.63, 32.34], [4.55, 12.63, 32.32], [6.42, 15.64, 31.5], [2.67, 15.62, 31.04], [1.25, 13.64, 30.62], [3.55, 13.61, 30.54], [8.25, 12.61, 30.55], [0.85, 15.66, 29.74], [6.33, 15.6, 29.34], [4.95, 13.64, 28.77], [7.21, 13.61, 28.86], [2.65, 12.62, 28.75], [4.58, 15.68, 27.87], [0.78, 15.6, 27.49], [8.68, 13.6, 27.14], [1.59, 13.58, 27.07], [6.45, 12.52, 27.11], [8.21, 15.59, 26.34]], "largest_force_eV_per_A": 0.044}, "run_times": ["structure search with the learned potential PET-MAD and D3 (348 atoms): 1,807 s on 16 vCPUs (AMD EPYC).", "r²SCAN+rVV10 potentials and edges of a bulk crystal in our DFT code (26 atoms): 13 s on 16 vCPUs (AMD EPYC).", "HSE06 band edges of a bulk crystal in our DFT code (26 atoms): 14 s on 60 vCPUs (Intel Xeon).", "r²SCAN+rVV10 relaxation of a slab in our DFT code, 3 runs (140 to 348 atoms): 205 to 2,607 s each on 16 vCPUs (Intel Xeon).", "r²SCAN+rVV10 single point of a slab in our DFT code (348 atoms): 511 s on 60 vCPUs (Intel Xeon).", "r²SCAN+rVV10 single point of a slab in our DFT code, 2 runs (140 to 208 atoms): 211 to 570 s each on 16 vCPUs (AMD EPYC, Intel Xeon)."]}